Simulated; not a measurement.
{"layers_of": "SiH3", "formula": "SiH3", "series": "Only the coverage changes.", "face": "Ir(111)", "about": "Part of a network of reactions for the thermal atomic layer deposition of Ir on itself. The slab was cut from the crystal at rev-vdW-DF2's lattice (a = 3.859 Å), and is 11.1 Å thick, with its lowest 67% of atoms held. In rev-vdW-DF2's tests of this slab with Cl, CO and an adatom, a finer k-mesh than the energies' moved an energy of adsorption by up to 0.02 eV (1.0%), a wider cell (where the site was the same) by 0.05 eV (2.3%), and more held layers by 0.06 eV (2.9%), where the percentages are of those energies' mean size.", "method": "Plane-wave PAW DFT. rev-vdW-DF2 made the structures and vibrations, from starts that learned potentials proposed, and r²SCAN+rVV10, optB88-vdW and RPBE are single points on those structures. optB88-vdW is close kin to rev-vdW-DF2, so their agreement shows little. RPBE has no dispersion, so it binds large fragments too weakly, to the slab and to each other. A star marks what is adsorbed. Energies are electronic, with no zero-point energy unless they say so. PET-MAD ran with D3 dispersion.", "no_result": "A lone copy gave no energy. In DFT a copy broke up.", "run_times": ["a search for a fragment's layers with the learned potential PET-MAD (116 atoms): 905 s on 16 vCPUs (AMD EPYC).", "anneals by molecular dynamics, and relaxations with a learned potential, and not DFT, 4 runs (100 to 112 atoms): 73 to 114 s each on one shared H100.", "relaxations with a learned potential, and not DFT, 4 runs (100 to 112 atoms): 1 to 3 s each on one shared H100.", "rev-vdW-DF2 relaxation of a slab, 10 runs (96 to 112 atoms): 58 to 402 s each on 16 vCPUs (AMD EPYC).", "rev-vdW-DF2 single point on a slab, with a search for lower electronic states, 2 runs (96 atoms): 30 to 457 s each on 16 vCPUs (AMD EPYC).", "r²SCAN+rVV10 single point on a slab, with a search for lower electronic states (96 atoms): 206 s on 16 vCPUs (AMD EPYC).", "optB88-vdW single point on a slab, with a search for lower electronic states (96 atoms): 52 s on 16 vCPUs (AMD EPYC).", "RPBE single point on a slab, with a search for lower electronic states (96 atoms): 39 s on 16 vCPUs (AMD EPYC)."]}